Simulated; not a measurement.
{"series": "Slip in hcp Hf", "what_changes": "the fault or slip", "about": "These values are gathered from the members' own records, and the series may have further members that aren't given here. A pair of members is compared in the methods that have both. The methods disagree on it if two put it in opposite orders, each by more than any stated margin, and it's otherwise too close to tell if one is within that margin. Signs are counted likewise. A percentage is null where the mean size is within the margin. Agreement between methods doesn't show that they're right.", "quantities": [{"quantity": "the highest energy on the straight path, in mJ/m²", "methods_and_checks": ["r²SCAN relaxed a member in the DFT code, with plane waves and PAW, and any other functional is a single point on that structure, scaled to its own volume but for HSE06 and TASK. The energy of slip hasn't been checked against measurements."], "members": [{"member": "slip by 1/3[-1 -1 2 3] on (1 1 -2 2)", "r2SCAN": 1318.0, "PBEsol": 1245.0, "RPBE": 1174.0, "LDA": 1225.0}, {"member": "slip by 1/3[-1 2 -1 0] on (1 0 -1 0)", "r2SCAN": 402.0, "PBEsol": 353.0, "RPBE": 375.0, "LDA": 324.0}, {"member": "slip by 1/3[-1 2 -1 0] on (1 0 -1 1)", "note": "r²SCAN gave atoms moments of up to 0.17 μB, though the host isn't a magnet. It tends to overstate metals' magnetism.", "r2SCAN": 922.0, "PBEsol": 834.0, "RPBE": 811.0, "LDA": 806.0}, {"member": "slip by 1/3[1 -1 0 0] on (0 0 0 1)", "note": "r²SCAN gave atoms moments of up to 0.28 μB, though the host isn't a magnet. It tends to overstate metals' magnetism.", "r2SCAN": 515.0, "PBEsol": 437.0, "RPBE": 434.0, "LDA": 416.0}, {"member": "slip by 1/3[2 -1 -1 0] on (0 0 0 1)", "note": "The free path has a cusp or a jump between two of its points, so its true top may lie between them.", "r2SCAN": 637.0, "PBEsol": 596.0, "RPBE": 572.0, "LDA": 596.0}], "agreement": {"margin": 5.0, "all methods": {"on_each_member's_sign": {"agree": 5, "disagree": 0}, "on_each_pair's_order": {"agree": 10, "disagree": 0}}, "PBEsol against r2SCAN": {"on_each_member's_sign": {"agree": 5, "disagree": 0}, "on_each_pair's_order": {"agree": 10, "disagree": 0}, "mean_difference": -65.8, "mean_absolute_difference_as_percent_of_the_mean_size": 8.7, "mean_absolute_difference_in_changes_between_members_as_percent_of_their_mean_size": 5.5}, "RPBE against r2SCAN": {"on_each_member's_sign": {"agree": 5, "disagree": 0}, "on_each_pair's_order": {"agree": 10, "disagree": 0}, "mean_difference": -85.6, "mean_absolute_difference_as_percent_of_the_mean_size": 11.3, "mean_absolute_difference_in_changes_between_members_as_percent_of_their_mean_size": 12.5}, "LDA against r2SCAN": {"on_each_member's_sign": {"agree": 5, "disagree": 0}, "on_each_pair's_order": {"agree": 10, "disagree": 0}, "mean_difference": -85.4, "mean_absolute_difference_as_percent_of_the_mean_size": 11.3, "mean_absolute_difference_in_changes_between_members_as_percent_of_their_mean_size": 7.6}}}, {"quantity": "the highest energy on the path that relaxes sideways, in mJ/m²", "methods_and_checks": ["r²SCAN relaxed a member in the DFT code, with plane waves and PAW, and any other functional is a single point on that structure, scaled to its own volume but for HSE06 and TASK. The energy of slip hasn't been checked against measurements."], "members": [{"member": "slip by 1/3[-1 -1 2 3] on (1 1 -2 2)", "r2SCAN": 998.0, "PBEsol": 935.0, "RPBE": 893.0, "LDA": 912.0}, {"member": "slip by 1/3[-1 2 -1 0] on (1 0 -1 1)", "note": "r²SCAN gave atoms moments of up to 0.17 μB, though the host isn't a magnet. It tends to overstate metals' magnetism.", "r2SCAN": 900.0, "PBEsol": 809.0, "RPBE": 786.0, "LDA": 781.0}, {"member": "slip by 1/3[2 -1 -1 0] on (0 0 0 1)", "note": "The free path has a cusp or a jump between two of its points, so its true top may lie between them.", "r2SCAN": 505.0, "PBEsol": 441.0, "RPBE": 431.0, "LDA": 428.0}], "agreement": {"margin": 5.0, "all methods": {"on_each_member's_sign": {"agree": 3, "disagree": 0}, "on_each_pair's_order": {"agree": 3, "disagree": 0}}, "PBEsol against r2SCAN": {"on_each_member's_sign": {"agree": 3, "disagree": 0}, "on_each_pair's_order": {"agree": 3, "disagree": 0}, "mean_difference": -72.7, "mean_absolute_difference_as_percent_of_the_mean_size": 9.1, "mean_absolute_difference_in_changes_between_members_as_percent_of_their_mean_size": 5.7}, "RPBE against r2SCAN": {"on_each_member's_sign": {"agree": 3, "disagree": 0}, "on_each_pair's_order": {"agree": 3, "disagree": 0}, "mean_difference": -97.7, "mean_absolute_difference_as_percent_of_the_mean_size": 12.2, "mean_absolute_difference_in_changes_between_members_as_percent_of_their_mean_size": 8.1}, "LDA against r2SCAN": {"on_each_member's_sign": {"agree": 3, "disagree": 0}, "on_each_pair's_order": {"agree": 3, "disagree": 0}, "mean_difference": -94.0, "mean_absolute_difference_as_percent_of_the_mean_size": 11.7, "mean_absolute_difference_in_changes_between_members_as_percent_of_their_mean_size": 8.5}}}]}